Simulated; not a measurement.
{"formula": "Sr4GeSi", "space_group": "R-3m", "property": "elastic stiffness", "method": {"name": "r²SCAN, from the stresses under strains of about 1% with the atoms relaxed, at 0 K", "program": "dft", "known_error": "In our tests of r²SCAN on semiconductors and insulators without moments, the bulk modulus was typically 6% from the measured one (167 crystals), and the shear modulus 4%, mostly too high (57)."}, "notes": ["The constants are the independent ones, in Voigt's notation, with x along a and y in the plane of a and b.", "The first three moduli are a polycrystal's, as Hill's means of Reuss's and Voigt's bounds, and they give the sound speeds and the Debye temperature. The hydrostatic bulk modulus is a single crystal's, in the limit of zero pressure. The minimum conductivity is Cahill's estimate of what vibrations alone would carry in the same solid fully disordered, at high temperature, and isn't the crystal's.", "An elastically stable crystal can still have unstable vibrations."], "structure": {"cell": {"a": 5.401, "c": 26.456}, "sites": [["Sr", "6c", 0, 0, 0.1251], ["Sr", "6c", 0, 0, 0.3751], ["Ge", "3a", 0, 0, 0], ["Si", "3b", 0, 0, 0.5]], "relaxed_in": "r²SCAN", "starting_structure": "a guess, made by putting other elements into another crystal's structure, and relaxing or resizing it with learned potentials"}, "values": {"bulk_modulus_GPa": 30.5, "shear_modulus_GPa": 19.5, "young_modulus_GPa": 48.2, "poisson_ratio": 0.24, "elastically_stable": true, "elastic_constants_GPa": {"C11": 55.0, "C12": 15.8, "C13": 20.6, "C33": 50.1, "C44": 24.4, "C14": 6.8}, "density_g_per_cm3": 3.36, "hydrostatic_bulk_modulus_GPa": 30.5, "bulk_modulus_bounds_GPa": [30.5, 30.5], "shear_modulus_bounds_GPa": [18.5, 20.6], "universal_anisotropy_index": 0.57, "bulk_over_shear_modulus": 1.56, "young_moduli_along_x_y_z_GPa": [42.7, 42.7, 38.1], "linear_compressibilities_along_x_y_z_per_TPa": [10.9, 10.9, 11.0], "longitudinal_sound_speed_km_per_s": 4.1, "transverse_sound_speed_km_per_s": 2.41, "mean_sound_speed_km_per_s": 2.67, "debye_temperature_K": 238, "minimum_lattice_thermal_conductivity_W_per_m_K": 0.45}, "ground_state": {"method": "r²SCAN", "program": "dft", "energy_above_hull_meV_per_atom": 7, "magnetic_order": "none"}, "notes_on_the_results": {"notes": ["The remaining notes are on the crystal's structure and ground state.", "At its size, the gap in r²SCAN is typically 20 to 40% too narrow, by our tests, and can be under half the real one."]}, "run_times": {"this_property": ["r²SCAN relaxation in a fixed cell for the elastic constants, 4 runs (6 atoms, 256 k-points, 2 steps): 8 to 10 s each on 16 vCPUs (AMD EPYC), summing to 36 s."]}}